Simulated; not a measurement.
{"material": "Pnma CaTiO₃(001) on P-43m Cu₃TaS₄(110)", "family": "junctions of semiconductors and insulators", "design": {"substrate": "Cu3TaS4", "film": "CaTiO3", "fit": 1}, "method": "One abrupt interface between two stoichiometric slabs in vacuum, at 0 K, with the film strained to the substrate. Indices are on the axes of each space group's standard setting. Each crystal was relaxed beforehand in r²SCAN+rVV10 in VASP. The learned potential PET-MAD ranked its faces and endings, and with D3 chose the arrangement, and but for magnetic metals and some other magnets set the film's thinning and inner displacements and each slab's far face, which DFT holds as they are. r²SCAN+rVV10 in our DFT code (PAW, 480 eV, dipole correction) relaxed up to 6 Å on each side of the interface, and the same atoms of each slab alone, for up to three pairs of endings. The values are those of the pair with the highest work of separation less the cost of its two cuts, which is the potential's less what the bare slabs gain in DFT. Band edges are those of the unstrained bulk crystals in HSE06, plus any spin–orbit shift from r²SCAN in VASP, lined up by the atoms' potentials in each slab's middle, and followed to the interface along any field there.", "check_against_measurements": {"summary": "The valence offsets were compared with published measurements on 103 pairs, whatever face was measured, and the conduction offsets on 40, many of them derived from measured gaps. They were 0.91 and 0.93 eV off (root mean square). Half of the valence offsets were within 0.38 eV, but 19 missed by over 1 eV, and the worst by 3.9 eV. Sorted afterwards, those with a face that is said to be made neutral by a partly filled plane, or with a warning of a field, did no better than predicting no change, and those with a gap of over 6 eV were about 1.2 eV off. The work and the dipole are unchecked. About a fifth of the library was added after this comparison: most of its magnets, ordered alloys and semimetals, every crystal of over 24 atoms, and those with Pr, Nd or a noble gas.", "properties": {"valence offset": {"bar": "missed, with a mean error in a change of 0.92 eV, against a bar of 0.35 and 1.76 for predicting no change", "least_change_taken_as_resolved": "0.95 eV"}, "conduction offset": {"bar": "missed, with a mean error in a change of 0.70 eV, against a bar of 0.35 and 1.42 for predicting no change", "least_change_taken_as_resolved": "0.95 eV"}}}, "warnings": ["Nothing tests how far the two crystals would react in time, or whether this interface could be grown. Other faces, endings or oxygen contents can give very different values."], "caution": "Some of these results are doubtful; see the notes after them.", "substrate": {"formula": "Cu3TaS4", "space_group": "P-43m", "lattice_lengths_A": [5.448, 5.448, 5.448], "face": "(110)", "cells_in_the_ending": 1, "outer_planes_before_relaxing": "CuS, CuTaS₂ at 1.9 Å (the cut goes through a plane of Cu₂S₂, and leaves it partly filled, with CuS)", "on_the_relaxed_bare_face": "each element's outermost atom lies at a depth of 0.0 Å for S, 0.4 Å for Cu and 1.8 Å for Ta", "hse06_gap_eV": 2.85, "r2scan_rvv10_gap_without_spin_orbit_coupling_eV": 2.06, "spin_orbit_coupling_included": true, "bare_ionisation_energy_eV": 5.61, "bare_electron_affinity_eV": 2.76}, "film": {"formula": "CaTiO3", "space_group": "Pnma", "lattice_lengths_A": [5.444, 7.62, 5.363], "face": "(001)", "cells_in_the_ending": 1, "outer_planes_before_relaxing": "O₂, O at 0.7 Å, Ca₂Ti₂ at 1.1 Å, O at 1.5 Å", "on_the_relaxed_bare_face": "each element's outermost atom lies at a depth of 0.0 Å for O, 0.7 Å for Ca and 0.9 Å for Ti", "note": "The lattice lengths are the unstrained crystal's, and the bare levels the strained film's.", "hse06_gap_eV": 3.93, "r2scan_rvv10_gap_without_spin_orbit_coupling_eV": 2.82, "spin_orbit_coupling_included": false, "bare_ionisation_energy_eV": 7.32, "bare_electron_affinity_eV": 3.4}, "fit": "1 cell of CaTiO₃(001) on 1 of Cu₃TaS₄(110), with [100] along [001], in 42.0 Å² and 110 atoms; the film is strained by +1.1% and +0.1% in the plane and −0.3% along its normal", "values": {"valence_offset_eV": -1.92, "conduction_offset_eV": -0.84, "work_of_separation_J_per_m2": 0.94, "shortest_distance_across_A": 1.9, "interface_dipole_eV": -0.21, "alignment": "staggered (type II), with the lower conduction edge in CaTiO₃ and the higher valence edge in Cu₃TaS₄"}, "standard_errors": {}, "definitions": {"valence_offset_eV": "The film's valence edge less the substrate's.", "conduction_offset_eV": "The film's conduction edge less the substrate's.", "work_of_separation_J_per_m2": "The energy to part the interface into two relaxed slabs, with the film still strained.", "shortest_distance_across_A": "The shortest distance between an atom of the substrate and one of the film.", "interface_dipole_eV": "How far joining raises the film's levels against the substrate's, from where a common vacuum level puts them."}, "search": ["the learned potential PET-MAD, with D3's dispersion, relaxed 32 placings, and has a work of separation of 1.01 J/m² for this one", "Cu₃TaS₄ ends, before relaxing and in one cell of its face, in CuS, CuTaS₂ at 1.9 Å (the cut goes through a plane of Cu₂S₂, and leaves it partly filled, with CuS)", "CaTiO₃ ends, before relaxing and in one cell of its face, in O₂, O at 0.7 Å, Ca₂Ti₂ at 1.1 Å, O at 1.5 Å"], "other_endings": [], "bonding": "shortest distance across 1.90 Å (O–Cu, the film's atom first); contacts within 1.17 times their covalent radii and 0.7 Å of both atoms' shortest: O–Cu 2.4 per nm² at 1.90 Å, Ti–S 2.4 per nm² at 2.71 Å, Ca–S 2.4 per nm² at 2.95 Å", "structure": {"cell_A": [[5.448, 0.0, 0.0], [0.0, 7.705, 0.0], [0.0, 0.0, 51.2]], "symbols": "Cu S Cu Ta S S S Cu Cu S Cu Ta S S S Cu Cu S Cu Ta S S S Cu Cu S Cu Ta S S S Cu Cu S Cu Ta S S S Cu O O O Ca Ti Ti Ca O O O O O O Ca Ti Ti Ca O O O O O O Ca Ti Ti Ca O O O O O O Ca Ti Ti Ca O O O O O O Ca Ti Ti Ca O O O O O O Ca Ti Ti Ca O O O O O O Ca Ti Ti Ca O O O", "substrate_atoms": 40, "positions_from_the_learned_potential_A": [[2.97, 6.0, 6.99], [4.17, 4.21, 6.54], [0.02, 3.92, 8.45], [2.74, 3.85, 8.35], [1.4, 5.8, 8.54], [1.37, 2.04, 8.4], [4.04, 3.8, 10.27], [2.65, 1.92, 10.31], [2.78, 5.72, 10.39], [4.05, 7.7, 10.39], [0.0, 0.0, 12.27], [2.72, 0.0, 12.27], [1.39, 1.89, 12.27], [1.39, 5.82, 12.27], [4.06, 0.0, 14.15], [2.72, 5.78, 14.19], [2.72, 1.93, 14.19], [4.06, 3.85, 14.23], [0.0, 3.85, 16.12], [2.72, 3.85, 16.12], [1.39, 5.74, 16.12], [1.39, 1.97, 16.12], [4.06, 3.85, 18.0], [2.72, 1.93, 18.05], [2.72, 5.78, 18.05], [4.06, 0.0, 18.09], [0.0, 0.0, 19.97], [2.72, 0.0, 19.97], [1.39, 1.89, 19.97], [1.39, 5.82, 19.97], [4.05, 7.68, 21.86], [2.81, 5.68, 21.79], [2.62, 1.86, 21.99], [4.01, 3.74, 21.95], [0.08, 3.83, 23.64], [2.78, 3.9, 23.89], [1.4, 5.73, 23.58], [1.45, 2.02, 23.98], [4.33, 4.52, 25.53], [2.6, 6.09, 25.43], [5.14, 7.56, 44.66], [5.14, 3.58, 44.66], [3.21, 5.57, 44.14], [0.86, 1.72, 43.75], [3.66, 3.69, 43.73], [3.66, 7.45, 43.73], [0.81, 5.57, 43.97], [3.22, 1.72, 43.7], [1.73, 7.3, 42.68], [1.73, 3.84, 42.68], [4.43, 7.25, 42.1], [4.43, 3.88, 42.1], [0.53, 1.72, 41.47], [3.19, 5.57, 41.1], [0.74, 3.64, 41.12], [0.74, 7.5, 41.12], [3.64, 1.72, 41.03], [0.78, 5.57, 40.72], [2.25, 0.09, 39.98], [2.25, 3.34, 39.98], [4.98, 0.08, 39.53], [4.98, 3.35, 39.53], [3.49, 5.57, 38.81], [0.89, 1.72, 38.46], [3.39, 3.64, 38.42], [3.39, 7.49, 38.42], [0.44, 5.57, 38.37], [3.29, 1.72, 38.03], [1.8, 7.2, 37.31], [1.8, 3.94, 37.31], [4.53, 7.2, 36.86], [4.53, 3.94, 36.86], [0.57, 1.72, 36.14], [3.17, 5.57, 35.79], [0.67, 3.64, 35.75], [0.67, 7.49, 35.75], [3.62, 1.72, 35.7], [0.77, 5.57, 35.36], [2.26, 0.08, 34.64], [2.25, 3.35, 34.64], [4.98, 0.08, 34.18], [4.98, 3.35, 34.18], [3.49, 5.57, 33.46], [0.89, 1.72, 33.12], [3.39, 3.64, 33.07], [3.39, 7.49, 33.07], [0.44, 5.57, 33.03], [3.29, 1.72, 32.68], [1.8, 7.21, 31.99], [1.83, 3.94, 32.0], [4.54, 7.21, 31.48], [4.56, 3.93, 31.51], [0.56, 1.71, 30.8], [3.15, 5.53, 30.5], [0.65, 3.61, 30.36], [0.62, 7.48, 30.4], [3.65, 1.77, 30.43], [0.82, 5.59, 30.05], [2.38, 0.09, 29.44], [2.39, 3.41, 29.43], [5.16, 0.02, 28.71], [5.13, 3.4, 28.8], [3.56, 5.6, 28.16], [0.6, 1.74, 27.32], [3.2, 3.6, 27.78], [3.27, 7.53, 27.93], [0.49, 5.55, 27.78], [3.54, 1.72, 27.43], [1.89, 7.28, 26.74], [1.71, 3.77, 26.86]], "relaxed_positions_A": [[2.97, 6.0, 6.99], [4.17, 4.21, 6.54], [0.02, 3.92, 8.45], [2.74, 3.85, 8.35], [1.4, 5.8, 8.54], [1.37, 2.04, 8.4], [4.04, 3.8, 10.27], [2.65, 1.92, 10.31], [2.78, 5.72, 10.39], [4.05, 7.7, 10.39], [0.0, 0.0, 12.27], [2.72, 0.0, 12.27], [1.39, 1.89, 12.27], [1.39, 5.82, 12.27], [4.06, 0.0, 14.15], [2.72, 5.78, 14.19], [2.72, 1.93, 14.19], [4.06, 3.85, 14.23], [0.0, 3.85, 16.12], [2.72, 3.85, 16.12], [1.39, 5.74, 16.12], [1.39, 1.97, 16.12], [4.06, 3.85, 18.0], [2.72, 1.93, 18.05], [2.72, 5.78, 18.05], [4.06, 0.0, 18.09], [0.0, 0.0, 19.97], [2.72, 0.0, 19.97], [1.39, 1.89, 19.97], [1.39, 5.82, 19.97], [4.06, 7.68, 21.85], [2.8, 5.69, 21.81], [2.64, 1.88, 21.99], [4.01, 3.75, 21.94], [0.07, 3.86, 23.65], [2.77, 3.91, 23.91], [1.4, 5.75, 23.6], [1.43, 2.03, 23.94], [4.33, 4.56, 25.53], [2.62, 6.12, 25.43], [5.15, 7.55, 44.68], [5.14, 3.57, 44.68], [3.21, 5.56, 44.16], [0.86, 1.71, 43.77], [3.66, 3.68, 43.75], [3.66, 7.44, 43.75], [0.81, 5.56, 43.99], [3.22, 1.71, 43.72], [1.73, 7.29, 42.7], [1.73, 3.83, 42.7], [4.43, 7.25, 42.12], [4.43, 3.87, 42.12], [0.53, 1.71, 41.49], [3.19, 5.56, 41.12], [0.74, 3.64, 41.14], [0.74, 7.49, 41.14], [3.64, 1.71, 41.05], [0.79, 5.56, 40.74], [2.25, 0.09, 40.0], [2.25, 3.33, 40.0], [4.98, 0.07, 39.55], [4.98, 3.34, 39.55], [3.49, 5.56, 38.83], [0.89, 1.71, 38.48], [3.39, 3.63, 38.44], [3.39, 7.49, 38.44], [0.44, 5.56, 38.39], [3.3, 1.71, 38.05], [1.8, 7.19, 37.33], [1.81, 3.93, 37.33], [4.53, 7.19, 36.88], [4.53, 3.93, 36.88], [0.57, 1.71, 36.15], [3.17, 5.56, 35.81], [0.67, 3.63, 35.77], [0.67, 7.48, 35.77], [3.62, 1.71, 35.72], [0.77, 5.56, 35.38], [2.26, 0.07, 34.66], [2.26, 3.34, 34.65], [4.98, 0.07, 34.2], [4.98, 3.34, 34.2], [3.49, 5.56, 33.48], [0.89, 1.71, 33.14], [3.39, 3.63, 33.09], [3.39, 7.49, 33.09], [0.44, 5.56, 33.05], [3.3, 1.71, 32.7], [1.8, 7.2, 32.0], [1.82, 3.92, 32.01], [4.53, 7.2, 31.49], [4.55, 3.92, 31.52], [0.56, 1.7, 30.81], [3.15, 5.52, 30.52], [0.65, 3.6, 30.39], [0.63, 7.48, 30.42], [3.65, 1.76, 30.44], [0.82, 5.57, 30.07], [2.38, 0.09, 29.45], [2.39, 3.39, 29.45], [5.16, -0.0, 28.72], [5.14, 3.4, 28.81], [3.55, 5.58, 28.18], [0.61, 1.73, 27.35], [3.21, 3.6, 27.8], [3.28, 7.53, 27.94], [0.49, 5.53, 27.8], [3.56, 1.71, 27.44], [1.88, 7.27, 26.76], [1.72, 3.75, 26.86]], "largest_force_eV_per_A": 0.05}, "notes_on_the_results": {"warnings": ["Cu₃TaS₄'s bare levels, and so the dipole, are those of its partly filled plane, and may be far from a real surface's. So may the line-up, where the crystals hardly bond."]}, "run_times": ["structure search with the learned potential PET-MAD and D3 (110 atoms): 249 s on 16 vCPUs (AMD EPYC).", "r²SCAN+rVV10 potentials and edges of a bulk crystal in our DFT code, 2 runs (8 to 20 atoms): 9 to 10 s each on 16 vCPUs (AMD EPYC).", "HSE06 band edges of a bulk crystal in our DFT code (8 atoms): 15 s on 16 vCPUs (AMD EPYC).", "HSE06 band edges of a bulk crystal in our DFT code (20 atoms): 12 s on 60 vCPUs (AMD EPYC).", "r²SCAN+rVV10 relaxation of a slab in our DFT code, 3 runs (40 to 110 atoms): 43 to 373 s each on 16 vCPUs (Intel Xeon).", "r²SCAN+rVV10 single point of a slab in our DFT code, 3 runs (40 to 110 atoms): 30 to 358 s each on 16 vCPUs (AMD EPYC, Intel Xeon)."]}